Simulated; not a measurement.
{"formula": "ZrPd12Au6", "space_group": "R-3", "property": "orbital make-up of the electronic states", "method": {"name": "r²SCAN, with Löwdin's projections of the states", "program": "our DFT code", "known_error": "In our tests on 61 crystals, our DFT code and VASP agreed within 0.05 eV on a centre and 1 point on a share nine times in ten, but another choice of orbitals often changes a share by 10 to 60% of itself, and typically moves a centre by 0.1 eV, or by 0.3 for an early metal's d and 0.7 for a metal's p."}, "notes": ["Our DFT code projects the states on free atoms' orbitals, made orthogonal by Löwdin's method, and our own script averages over energy, so counts and shares are approximate.", "A shell's centre is the mean energy of the middle 80% of its filled states, over all its element's atoms, and its marks are the means around their 10% and 90% points. Its count includes its share of the bonds, so a formally empty shell has one too.", "Energies are from the Fermi level, and states are counted down to −12 eV, or −17 for Zr 4d. A shell may have gaps between its marks, so its centre is a mean and needn't be a level. Weight in a distant band can pull a mark far out, and the centre too.", "Densities of states are of both spins, and are converged to about 5%, except beside narrow peaks and in dips. Those at the Fermi level are averaged over about 0.1 eV, so beside a steep edge they take in its tail.", "The rest of the states lies in shells that aren't named, such as most elements' outer s, or in no orbital, as between the atoms. Most metals' empty p shells aren't projected on, so their neighbours' counts and shares take in part of that weight.", "These states are calculated without spin–orbit coupling, which would split Au 5d."], "values": {"filled_shells": {"Zr 4d": {"electrons_per_atom": 2.6, "centre_eV": -3.12, "lower_mark_eV": -4.8, "upper_mark_eV": -1.1}, "Pd 4d": {"electrons_per_atom": 9.4, "centre_eV": -2.33, "lower_mark_eV": -4.6, "upper_mark_eV": -0.6}, "Au 5d": {"electrons_per_atom": 9.7, "centre_eV": -4.07, "lower_mark_eV": -5.6, "upper_mark_eV": -1.5}}, "states_at_the_fermi_level_per_eV_per_atom": 0.39, "mean_states_per_eV_per_atom_in_ranges_from_the_fermi_level": {"−1.5 to 0 eV": 1.53, "−0.3 to 0 eV": 0.87, "0 to 0.3 eV": 0.33, "0 to 1.5 eV": 0.33}, "shares_at_the_fermi_level_percent": {"Pd 4d": 67, "Au 5d": 9, "Zr 4d": 3, "the rest": 22}, "states_at_the_fermi_level_per_eV_per_atom_of_its_element": {"Zr 4d": 0.2, "Pd 4d": 0.41, "Au 5d": 0.11}}, "structure": {"cell": {"a": 12.289, "c": 6.952}, "sites": [["Zr", "3a", 0, 0, 0], ["Pd", "18f", 0.0171, 0.1383, 0.6692], ["Pd", "18f", 0.0721, 0.5623, 0.6672], ["Au", "18f", 0.0339, 0.2788, 0.3303]], "relaxed_in": "r²SCAN", "starting_structure": "a guess, made by putting other elements into another crystal's structure, and relaxing or resizing it with learned potentials"}, "ground_state": {"method": "r²SCAN", "program": "our DFT code", "energy_above_hull_meV_per_atom": 0, "magnetic_order": "none"}, "notes_on_the_results": {"notes": ["Within 1.5 eV of the Fermi level the density of states, per eV and atom and averaged over about 0.1 eV, is highest (2.01) at −0.60 eV. Within 1.5 eV of the Fermi level it is lowest (0.27) at +1.00 eV."]}, "run_times": {"this_property": ["Our DFT code, r²SCAN single point with density of states (19 atoms, 6×6×6 k-mesh, 11×11×11 k-mesh for the density of states): 70 s on 16 vCPUs (AMD EPYC)."]}}